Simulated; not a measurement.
{"formula": "RaGa2O4", "space_group": "P6_322", "property": "band gap", "method": {"name": "HSE06, without phonons or spin–orbit coupling, but for the values that name the coupling", "program": "dft", "known_error": "In our tests on crystals other than halides to which it gave 4 to 6 eV, HSE06 missed 14 measured band gaps by 0.4 eV on average, nearly always too narrow, and 28 edges of absorption by as much, either way."}, "notes": ["The change that spin–orbit coupling makes to the gap is from HSE06 made self-consistent with it.", "The remaining notes are on the crystal's structure and ground state.", "Nearly all the compounds of Ra from which the hull is built are copies of like elements' compounds, so a missing competing phase is likelier than usual."], "values": {"band_gap_eV": 4.58, "gap_type": "direct", "valence_top_at": "Γ", "conduction_bottom_at": "Γ", "least_direct_gap_eV": 4.58, "band_gap_with_spin_orbit_eV": 4.53, "least_direct_gap_with_spin_orbit_eV": 4.53}, "structure": {"cell": {"a": 5.368, "c": 9.244}, "sites": [["Ra", "2b", 0, 0, 0.25], ["Ga", "4f", "1/3", "2/3", 0.0517], ["O", "2c", "1/3", "2/3", 0.25], ["O", "6g", 0.66, 0, 0]], "relaxed_in": "r²SCAN", "starting_structure": "a guess, made by putting other elements into another crystal's structure, with its cell estimated from like compounds, by learned potentials and a fit to DFT's volumes"}, "ground_state": {"method": "r²SCAN", "program": "dft", "energy_above_hull_meV_per_atom": 8, "band_gap_eV": 3.52, "band_gap_with_spin_orbit_eV": 3.49, "magnetic_order": "none"}, "notes_on_the_results": {"notes": ["The remaining notes are on the crystal's structure and ground state.", "The crystal lies 8 meV per atom above another structure of this formula, one built by analogy with a form of BaGa₂O₄, in space group P6_3."]}, "run_times": {"this_property": ["HSE06 single point with band energies (14 atoms, 32 k-points, bands at 3 k-points): 41 s on 16 vCPUs (Intel Xeon).", "HSE06 single point (14 atoms, 18 k-points): 12 s on 16 vCPUs (Intel Xeon).", "HSE06+SOC single point (14 atoms, 18 k-points): 2.4 min on 32 vCPUs (Intel Xeon).", "Together these used 90 vCPU-minutes."]}}